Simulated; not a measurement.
{"formula": "Mg2VGa3", "space_group": "Cmcm", "property": "magnetic ground state among collinear orders", "method": {"name": "r²SCAN", "program": "dft", "known_error": "On metals of V to Ni other than oxides and halides in our tests, it told rightly whether a magnet has a net moment or is an antiferromagnet in 82 of 96, made strong magnets' net moments 14% too large on average, and gave moments to 13 of 22 that have no magnetic order. Its competing phases and elements may have used any of our builds. Put on one zero, their energies agreed within 0.13 meV per atom in nine of ten, but about one magnetic run in fifty ended in another state."}, "notes": ["The moments are spins alone, and a site's is that within a sphere whose radius is about 0.4 of its atom's shortest bond.", "Plain r²SCAN's moments in the antiferromagnetic metals that we tested were about right where the measured ones are large, but 1 to 2 μB too high where those are about 2 μB or less. Plain r²SCAN also gives moments, small or large, to many metals that have no magnetic order."], "caution": "Some of these results are doubtful; see the notes after them.", "structure": {"cell": {"a": 5.401, "b": 8.997, "c": 8.6}, "sites": [["Mg", "8f", 0, 0.323, 0.0684], ["V", "4c", 0, 0.8378, 0.25], ["Ga", "4a", 0, 0, 0], ["Ga", "8g", 0.2373, 0.5881, 0.25]], "relaxed_in": "r²SCAN", "starting_structure": "a guess, made by putting other elements into another crystal's structure, and relaxing or resizing it with learned potentials"}, "values": {"magnetic_order": "antiferromagnetic", "kind_of_order_is_decided_in_this_method": true, "net_moment_μB_per_formula_unit": 0.0, "site_moments_μB": {"V": [1.92, -1.92]}, "list_of_orders": [{"order": "the ground state's order (spins opposed in all of the V–V pairs at 5.20 Å and all at 5.25 Å)", "energy_meV_per_magnetic_atom": -149}, {"order": "spins opposed in all of the V–V pairs at 5.20 Å and half at 5.25 Å", "energy_meV_per_magnetic_atom": -125}, {"order": "spins opposed in none of the V–V pairs at 5.20 Å and all at 5.25 Å", "energy_meV_per_magnetic_atom": -85}, {"order": "spins opposed in none of the V–V pairs at 5.20 Å and half at 5.25 Å", "energy_meV_per_magnetic_atom": -48}, {"order": "parallel spins (1.2 μB on V)", "energy_meV_per_magnetic_atom": 0}]}, "ground_state": {"method": "r²SCAN", "program": "dft", "energy_above_hull_meV_per_atom": 9}, "notes_on_the_results": {"notes": ["By their coarse meshes of k-points, the list's energies can be several meV off.", "Spins are opposed in all of the V–V pairs at 5.20 Å and in all at 5.25 Å. The spins form alternating (101) layers, 2.3 Å apart.", "This is the lowest state found from 17 collinear starts. The list's distances and energies, per V, are from rougher runs with fewer k-points, on one structure close to the final one. With the two compared states relaxed and with the full k-points, this state lies 118 meV per V below parallel spins. The list leaves out further states, from −29 up."]}}